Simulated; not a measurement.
{"material": "amorphous Si₇₄Ta₂₆ oxynitride with 14% N", "family": "silicate, aluminate and oxynitride glasses", "design": {"Al": 0, "Mg": 0, "Sr": 0, "La": 0, "Y": 0, "Sc": 0, "Ta": 26, "Ti": 0, "nitrogen": 14}, "nominal_atomic_percent": {"Si": 24.74, "Ta": 8.69, "O": 57.24, "N": 9.32}, "method": "One small cell of this glass, which a learned potential quenched from the melt. r²SCAN in the DFT code relaxed the atoms without spin, in a cell whose volume the potential had set, and HSE06 was run on the result. A gap lies between a cell's highest filled and lowest empty levels at Γ, so tail and defect states count. The formation energy is from the elements' crystals and O₂ and N₂ molecules, with no correction. The quench is many orders of magnitude faster than any real melt's, and the glass has no hydrogen or pores, so a deposited film may be denser or lighter. This composition may crystallise, unmix or lose nitrogen when it is really melted.", "check_against_measurements": "None of these values has been checked against measurements.", "atoms_in_the_cell": {"N": 8, "O": 45, "Si": 21, "Ta": 6}, "shows_crystalline_order": false, "formation_energy_ev_per_atom": -2.541, "r2scan_gap_ev": 2.809, "hse06_gap_ev": 3.791, "relaxation": {"converged": true, "steps": 6, "energy_change_ev": -0.16, "largest_force_left_ev_per_angstrom": 0.046}, "structure_from_the_learned_potential": {"cubic_cell_side_angstrom": 10.655, "positions_angstrom": {"N": [[8.689, 7.821, 2.881], [8.536, 10.146, 0.867], [7.665, 5.204, 6.401], [0.719, 8.504, 6.882], [1.688, 5.822, 6.829], [8.98, 2.901, 6.7], [4.963, 3.235, 9.062], [8.665, 5.448, 3.588]], "O": [[7.571, 3.819, 9.034], [6.004, 7.619, 8.423], [6.149, 0.259, 4.477], [4.852, 8.552, 3.901], [6.21, 3.673, 0.777], [6.382, 2.988, 6.843], [2.639, 7.432, 4.933], [2.401, 7.342, 8.844], [4.02, 3.583, 2.668], [2.174, 9.77, 10.179], [2.597, 4.53, 8.799], [8.503, 7.702, 7.404], [2.457, 4.773, 4.427], [0.447, 6.656, 2.729], [4.315, 1.548, 6.986], [9.321, 5.909, 0.976], [1.811, 2.383, 3.62], [2.665, 2.309, 10.117], [3.847, 4.834, 0.31], [10.315, 3.529, 4.393], [10.601, 9.414, 1.796], [9.196, 0.053, 7.251], [6.711, 8.678, 5.78], [6.325, 9.598, 10.441], [4.256, 8.15, 10.374], [1.58, 4.432, 1.833], [1.614, 3.127, 6.194], [10.217, 9.117, 9.608], [4.817, 9.993, 8.47], [1.888, 7.319, 0.702], [4.26, 9.85, 5.977], [5.137, 6.61, 5.638], [0.311, 1.631, 8.248], [6.957, 1.492, 10.156], [6.657, 6.089, 1.693], [0.561, 5.716, 9.684], [3.983, 4.116, 6.563], [7.644, 2.43, 3.907], [8.557, 10.55, 3.492], [2.424, 0.129, 7.816], [0.225, 0.773, 0.037], [6.551, 0.768, 1.968], [10.555, 6.93, 5.116], [0.102, 1.216, 5.566], [4.322, 6.175, 3.066]], "Si": [[5.377, 8.801, 9.405], [2.64, 8.203, 10.21], [9.031, 9.426, 2.391], [8.182, 6.298, 2.125], [3.95, 0.027, 7.302], [4.867, 2.998, 7.343], [10.131, 10.027, 0.326], [4.169, 7.139, 4.396], [5.53, 9.522, 5.017], [7.236, 0.883, 3.453], [6.442, 3.036, 9.955], [2.457, 3.802, 3.101], [9.829, 6.763, 3.725], [2.475, 4.497, 6.055], [1.315, 7.247, 5.91], [1.74, 5.886, 8.542], [7.704, 3.776, 7.409], [3.516, 3.705, 9.809], [0.818, 2.502, 4.915], [7.052, 0.205, 0.505], [9.932, 1.504, 6.979]], "Ta": [[5.048, 4.934, 1.746], [6.741, 7.013, 6.737], [0.643, 5.897, 1.008], [9.84, 8.967, 7.728], [1.643, 0.874, 9.407], [8.522, 3.89, 4.821]]}}, "structure_relaxed_by_dft": {"cubic_cell_side_angstrom": 10.655, "positions_angstrom": {"N": [[8.691, 7.822, 2.903], [8.522, 10.126, 0.863], [7.61, 5.18, 6.401], [0.719, 8.512, 6.911], [1.72, 5.835, 6.83], [9.0, 2.914, 6.673], [4.973, 3.217, 9.057], [8.689, 5.445, 3.617]], "O": [[7.591, 3.786, 9.046], [5.97, 7.609, 8.409], [6.128, 0.274, 4.479], [4.843, 8.582, 3.868], [6.167, 3.677, 0.761], [6.413, 2.917, 6.872], [2.624, 7.471, 4.913], [2.397, 7.346, 8.861], [4.039, 3.59, 2.655], [2.2, 9.788, 10.185], [2.637, 4.532, 8.76], [8.486, 7.715, 7.319], [2.502, 4.777, 4.439], [0.456, 6.639, 2.759], [4.3, 1.538, 6.98], [9.336, 5.918, 1.003], [1.833, 2.399, 3.634], [2.666, 2.325, 10.125], [3.849, 4.865, 0.281], [10.321, 3.507, 4.402], [10.588, 9.402, 1.795], [9.231, 0.069, 7.272], [6.69, 8.688, 5.75], [6.298, 9.588, 10.44], [4.24, 8.131, 10.384], [1.604, 4.433, 1.847], [1.63, 3.149, 6.192], [10.214, 9.062, 9.627], [4.774, 9.982, 8.475], [1.859, 7.355, 0.718], [4.235, 9.839, 5.973], [5.12, 6.652, 5.611], [0.338, 1.679, 8.247], [6.948, 1.474, 10.153], [6.666, 6.053, 1.729], [0.609, 5.676, 9.709], [4.025, 4.11, 6.55], [7.624, 2.427, 3.904], [8.55, 10.543, 3.493], [2.396, 0.148, 7.818], [0.198, 0.739, 0.011], [6.549, 0.755, 1.968], [10.548, 6.918, 5.16], [0.138, 1.212, 5.57], [4.294, 6.209, 3.024]], "Si": [[5.347, 8.798, 9.406], [2.623, 8.22, 10.216], [9.025, 9.431, 2.379], [8.19, 6.291, 2.149], [3.912, 0.02, 7.302], [4.886, 2.974, 7.335], [10.121, 9.991, 0.319], [4.154, 7.176, 4.363], [5.499, 9.536, 5.002], [7.228, 0.866, 3.453], [6.452, 3.019, 9.954], [2.475, 3.816, 3.114], [9.846, 6.781, 3.754], [2.513, 4.502, 6.066], [1.322, 7.268, 5.924], [1.756, 5.887, 8.551], [7.715, 3.767, 7.41], [3.524, 3.705, 9.787], [0.847, 2.502, 4.929], [7.042, 0.187, 0.5], [9.962, 1.514, 6.972]], "Ta": [[5.028, 4.94, 1.733], [6.727, 7.034, 6.725], [0.65, 5.915, 1.025], [9.818, 8.963, 7.734], [1.63, 0.888, 9.415], [8.528, 3.873, 4.811]]}}, "run_times": ["a learned potential's quench at 7 K/ps in LAMMPS, 4 melts to a run, 4 runs (398 to 401 atoms): 3,220 to 4,746 s each on 4 vCPUs (AMD EPYC, Intel Xeon).", "a learned potential's quench of 6 small cells in LAMMPS (78 atoms): 164 s on 4 vCPUs (AMD EPYC).", "r²SCAN relaxation, 6 runs (78 to 80 atoms): 41 to 112 s each on 16 vCPUs (AMD EPYC).", "r²SCAN single point, 6 runs (78 to 80 atoms): 7 to 12 s each on 16 vCPUs (AMD EPYC, Intel Xeon).", "HSE06 single point, 6 runs (78 to 80 atoms): 13 to 27 s each on 16 vCPUs (AMD EPYC, Intel Xeon)."]}